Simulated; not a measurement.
{"property": "nucleation of a metal on a surface: a small cluster", "metal": "Ir", "atoms": 3, "substrate": "bare hexagonal La₂O₃(0001)", "series": ["Ir clusters on bare hexagonal La₂O₃(0001), by the number of atoms", "Clusters of 3 atoms on bare hexagonal La₂O₃(0001), by the metal", "Clusters of 3 Ir atoms, by the substrate"], "slab": "The slab was cut from the bulk crystal, with 2 layers of five planes, of which the lowest is held. Its back is bare and relaxed. Its cell has 90 atoms.", "method": "Plane-wave PAW DFT, with a dipole correction, a 2×2 k-mesh and 0.03 eV of Gaussian smearing, from which the energies are extrapolated to none. r²SCAN+rVV10 (cutoff 570 eV) chose the structures. PBEsol (510 eV) and rev-vdW-DF2 (510 eV) relaxed those again wherever they give a value, with no wider search. All are on r²SCAN+rVV10's lattice. In the DFT code each final energy had a search for lower electronic states with collinear spins, which doesn't try every magnetic order. There is no spin–orbit, zero-point or thermal term, and no vibrations were calculated. The free atom is in each method's lowest state, which needn't be the real atom's.", "search": "The learned potentials PET-MAD-S v1.6.0 and PET-OMat-S v1.0.0 (with D3) and a third one relaxed 530 random, grown and altered starts, and any that split or came within 4.3 Å of its periodic image was dropped. r²SCAN+rVV10 at 450 eV on a 1×1 k-mesh shifted off Γ began to relax 9 of their low structures, and went on with 4, of which 1 had the full settings. A potential also chose some of the relaxations' steps, but every structure here ends on DFT's own forces (at most 0.06 eV/Å, or 0.08 in the other relaxed methods).", "definitions": "On the learned potentials most of this metal's clusters break bonds of this surface, so flat and heaped ones aren't compared. The energies are of the lowest structure that was met by relaxing clusters onto the surface, and include any reaction, so the binding against free atoms is only a lower bound. A positive binding is a gain.", "known_errors": "This method missed our own marks against measurements. In r²SCAN+rVV10, dimers' binding on metals had a median error of 47% (0.09 eV; always guessing the measured median gives 34%), too strong in 6 of 14, with the right sign in 10 of 11 changes over 0.1 eV. Lone atoms' binding, nearly all on metals, had a median error of 26% (0.53 eV; always guessing the measured median gives 15%), too strong in 21 of 26, with the right sign in 48 of 62 changes over 0.1 eV. Whether the flat cluster of six is the lower gave the observed wetting in 50 of 59 pairs, and wrongly said 'wets' in 9 and 'does not wet' in 0, while guessing that metals alone are wetted gets 50. No nitride, silica or passivated face was among these. A search of twice the effort from another seed, on 5 random pairs of this sort, ended over 0.1 eV lower for 3 of 10 structures and as much higher for 1 (by at most 0.6 eV, or 4% of that one's binding against free atoms).", "doubts": ["Some of these results are doubtful; see the notes after them."], "energies_eV": {"binding per atom, against lone adatoms": {"r²SCAN+rVV10": 1.54, "PBEsol": 1.66, "rev-vdW-DF2": 1.58}, "energy per atom over the bulk metal": {"r²SCAN+rVV10": 2.96, "PBEsol": 2.87, "rev-vdW-DF2": 2.86}, "binding per atom, against free atoms": {"r²SCAN+rVV10": 4.62, "PBEsol": 5.51, "rev-vdW-DF2": 4.85}}, "agreement_on_the_sign": {"binding per atom, against lone adatoms": "all 3 methods agree"}, "structures_in_r²SCAN+rVV10": {"surface_cell_ang": [[11.79, 0.0], [-5.89, 10.21]], "lowest": {"shape": "planar", "distances_between_neighbours_ang": [2.4, 2.46, 2.47], "each_atom's_nearest_in_the_slab_ang": ["O 1.92", "O 1.94", "O 1.91"], "heights_over_the_clean_slab's_highest_atom_but_H_ang": [1.43, 1.38, 1.49], "slab_bonds_parted": {"La–O": 4}, "largest_move_of_a_slab_atom_but_H_ang": 1.52, "bader_charge_e": -0.38, "atoms'_Hirshfeld_moments_muB": [0.1, 0.7, 0.0], "moment_of_the_cell_muB": 1.0, "highest_filled_and_lowest_empty_level_on_the_mesh_from_the_vacuum_eV": [-4.67, -4.02], "binding_within_the_cluster_lifted_off_and_frozen_eV": 7.81, "binding_of_that_frozen_cluster_to_the_slab_eV": 6.05, "distance_to_its_periodic_image_ang": 9.3, "atoms_from_its_middle_ang": ["Ir -1.22 0.69 0.00", "Ir 1.25 0.70 -0.05", "Ir -0.03 -1.39 0.06"], "nearest_slab_atoms_ang": ["O -0.01 -3.27 -0.33", "O -2.85 1.65 -0.33", "O 2.90 1.68 -0.35", "La 0.02 0.02 -2.58", "La 3.83 0.02 -1.82", "La 1.93 3.31 -1.81", "La -3.81 0.01 -1.83", "La -1.90 3.32 -1.81", "La -1.91 -3.29 -1.83", "La 1.92 -3.28 -1.81"]}}, "lone_adatom": {"binding_against_the_free_atom_eV": {"r²SCAN+rVV10": 3.08, "PBEsol": 3.85, "rev-vdW-DF2": 3.28}, "in_r²SCAN+rVV10": {"each_atom's_nearest_in_the_slab_ang": ["O 2.03, O 2.03"], "heights_over_the_clean_slab's_highest_atom_but_H_ang": [1.07], "largest_move_of_a_slab_atom_but_H_ang": 0.44, "bader_charge_e": -0.03, "atoms'_Hirshfeld_moments_muB": [0.8], "moment_of_the_cell_muB": 1.0, "highest_filled_and_lowest_empty_level_on_the_mesh_from_the_vacuum_eV": [-4.11, -2.63]}}, "free_atom's_unpaired_electrons": {"r²SCAN+rVV10": 3.0, "PBEsol": 3.0, "rev-vdW-DF2": 3.0, "HSE06+D3(BJ)": 3.0}, "bulk_metal_cohesive_energy_eV": {"r²SCAN+rVV10": 7.58, "PBEsol": 8.38, "rev-vdW-DF2": 7.71}, "clean_slab_in_r²SCAN+rVV10": {"band_edges_from_the_vacuum_on_a_3x3_mesh_through_Gamma_eV": [-5.77, -1.35]}, "other_runs": "Those of the lone adatom, the clean slab and the other references are in this pair's record of two atoms, and each smaller cluster's in its own.", "notes_on_the_results": {"doubts": ["Under the lowest cluster of 2, a slab atom over 4.5 Å away moved by 0.6 Å, so its energy may include a change of the surface itself.", "Under the lowest cluster, a slab atom over 4.5 Å away moved by 1.1 Å, so its energy may include a change of the surface itself.", "On the learned potentials, bonds of the slab parted under 81% of the clusters of four that were let down on it. Such structures are many, so a lower one may well have been missed, for the lone adatom too."]}, "run_times": ["relaxations with a learned potential, and not DFT, 2 runs (93 atoms): 5 to 13 s each on one shared H100.", "search for a cluster's structures on the learned potential PET-MAD-S v1.6.0 (93 atoms): 1,195 s on 8 vCPUs (AMD EPYC).", "search for a cluster's structures on the learned potential PET-OMat-S v1.0.0 (93 atoms): 640 s on 8 vCPUs (Intel Xeon).", "r²SCAN+rVV10 points of a first look at a cluster, in the DFT code, 6 runs (93 atoms): 275 to 488 s each on 8 vCPUs (AMD EPYC, AMD EPYC 9755, Intel Xeon).", "r²SCAN+rVV10 points of a first look at a cluster (first steps chosen on PET-MAD-S v1.6.0, corrected to them), in the DFT code (93 atoms): 584 s on 8 vCPUs (AMD EPYC 9755).", "r²SCAN+rVV10 points of a first look at a cluster (first steps chosen on PET-OMat-S v1.0.0, corrected to them), in the DFT code, 2 runs (93 atoms): 616 to 643 s each on 8 vCPUs (AMD EPYC 9755).", "r²SCAN+rVV10 points that relax a cluster, in the DFT code, 2 runs (93 atoms): 197 to 216 s each on 8 vCPUs (AMD EPYC, Intel Xeon).", "r²SCAN+rVV10 points that relax a cluster (first steps chosen on PET-MAD-S v1.6.0, corrected to them), in the DFT code (93 atoms): 500 s on 8 vCPUs (AMD EPYC).", "r²SCAN+rVV10 points that relax a cluster (first steps chosen on PET-OMat-S v1.0.0, corrected to them), in the DFT code (93 atoms): 423 s on 8 vCPUs (Intel Xeon).", "r²SCAN+rVV10 points that relax a cluster, with the search for lower states, in the DFT code (93 atoms): 1,213 s on 16 vCPUs (AMD EPYC).", "PBEsol points that relax a cluster, with the search for lower states, in the DFT code (93 atoms): 974 s on 16 vCPUs (Intel Xeon).", "rev-vdW-DF2 points that relax a cluster, with the search for lower states, in the DFT code (93 atoms): 728 s on 16 vCPUs (Intel Xeon).", "r²SCAN+rVV10 single points of a cluster lifted off its slab, with the search for lower states, in the DFT code (3 atoms): 315 s on 8 vCPUs (Intel Xeon)."]}